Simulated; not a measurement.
{"formula": "Rb2RhTe3O12", "space_group": "R-3m", "property": "altermagnetism and spin splitting", "method": {"name": "r²SCAN", "program": "dft", "known_error": "Its classing of a given order agreed with a second analysis for all 137 antiferromagnets in our tests, so it is as sure as the calculated order and structure."}, "notes": ["These values belong to the calculated collinear order, which may well not be the real one, and another order would have others.", "The values leave out spin–orbit coupling.", "The remaining notes are on the crystal's structure and ground state.", "The magnetic orders were compared without spin–orbit coupling, which is strong on Rh, and can change which is lowest.", "r²SCAN can choose the wrong magnetic order, or give one to a crystal that really has none."], "caution": "The crystal's structure or ground state is in some doubt; see the notes after the results.", "values": {"is_altermagnet": false, "largest_spin_moment_within_a_sphere_μB": 0.5}, "structure": {"cell": {"a": 7.223, "c": 17.16}, "sites": [["Rb", "6c", 0, 0, 0.3734], ["Rh", "3a", 0, 0, 0], ["Te", "9d", 0.5, 0, 0.5], ["O", "18h", 0.1309, 0.8691, 0.1902], ["O", "18h", 0.1354, 0.8646, 0.9409]], "relaxed_in": "r²SCAN", "starting_structure": "a guess, made by putting other elements into another crystal's structure, and relaxing or resizing it with learned potentials"}, "ground_state": {"method": "r²SCAN", "program": "dft", "energy_above_hull_meV_per_atom": 0, "magnetic_order": "antiferromagnetic"}, "notes_on_the_results": {"notes": ["In the calculated order, spins are opposed in 1/3 of the Rh–Rh pairs at 7.08 Å and in 2/3 at 7.22 Å. The real crystal's pattern can be another.", "It isn't an altermagnet, since a translation takes one spin's atoms to the other's, which makes the two spins' bands the same at every k-point. None of the orders that were searched is one.", "The remaining notes are on the crystal's structure and ground state.", "A distortion to a lower symmetry strains the crystal by up to 0.3% and shifts atoms by up to 0.09 Å, which is averaged out in the structure that is given.", "The ground state's band edges weren't searched for again with spin–orbit coupling, so its gap with that may be too wide.", "Without a U, the gap in r²SCAN of a compound with moments on an open d shell can be several times too narrow."]}}